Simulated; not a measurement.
{"series": "A film of polar (Pca2₁) Hf₀.₅Zr₀.₅O₂ (111), 6 cation planes thick, at the polar bulk's lattice, between two like electrodes, polarised upwards, with one O vacancy just above cation plane 4 (by its place in the cubic fluorite), on a site that is threefold in the bulk", "what_changes": "both electrodes", "about": "These values are gathered from the members' own records, and the series may have further members that aren't given here. A pair of members is compared in the methods that have both. The methods disagree on it if two put it in opposite orders, each by more than any stated margin, and it's otherwise too close to tell if one is within that margin. Signs are counted likewise. A percentage is null where the mean size is within the margin. Agreement between methods doesn't show that they're right.", "quantities": [{"quantity": "the energy to make the defect, in eV, against half of O₂", "methods_and_checks": ["Each is a shorted, periodic stack at 0 K, relaxed in r²SCAN+rVV10 in VASP from one domain, with interfaces that the learned potential PET-MAD proposed. The other methods are single points on that structure. The electrodes are strained onto the film, by amounts and in cells that can differ between members. An alloy is one ordered arrangement. A stack with an electrode of pure Fe, Co or Ni has collinear spin, and any other has no spin, even if it's magnetic. A defect can trade electrons with the electrodes, and a charged one is then a sheet of charge, which can cost more than a dilute one would. These energies have no measured values to be checked against. Faces of nearly the same energy can have very different barriers, and the search can miss a lower one. Between HfO₂, Hf₀.₅Zr₀.₅O₂ and ZrO₂ on one electrode, beyond the usual shift between those films, 30% of the barriers differed by over 0.25 eV (14% of their mean), and the worst by 2.5 eV, which can reverse the change on switching. So such a difference may come from the face that was found, and not from the film or electrode."], "members": [{"member": "Ir(111)", "note": "There is one in 45 Å², and the emptied site is 8.6 Å above the bottom cation plane. Its cell has 45 Å², with an electrode strained by up to 2%. It has doubts on a distorted electrode, large moves of the atoms near its defect and a change in the film itself.", "r²SCAN+rVV10": 4.16, "PBEsol": 3.74, "LDA": 4.02, "RPBE": 3.64}, {"member": "Pt(111)", "note": "There is one in 45 Å², and the emptied site is 8.6 Å above the bottom cation plane. Its cell has 45 Å², with an electrode strained by up to 3%. It has doubts on a distorted electrode, large moves of the atoms near its defect and a change in the film itself.", "r²SCAN+rVV10": 3.86, "PBEsol": 3.48, "LDA": 3.7, "RPBE": 3.46}, {"member": "Rh(111)", "note": "There is one in 45 Å², and the emptied site is 8.6 Å above the bottom cation plane. Its cell has 45 Å², with an electrode strained by up to 3%. It has doubts on a distorted electrode, large moves of the atoms near its defect and a change in the film itself.", "r²SCAN+rVV10": 5.0, "PBEsol": 4.52, "LDA": 4.88, "RPBE": 4.23}, {"member": "Ru(0001)", "note": "There is one in 45 Å², and the emptied site is 9.9 Å above the bottom cation plane. Its cell has 45 Å², with an electrode strained by up to 3%. It has doubts on spin.", "r²SCAN+rVV10": 6.64, "PBEsol": 6.05, "LDA": 6.5, "RPBE": 5.6}], "agreement": {"margin": 0.05, "all methods": {"on_each_member's_sign": {"agree": 4, "disagree": 0}, "on_each_pair's_order": {"agree": 6, "disagree": 0}}, "PBEsol against r²SCAN+rVV10": {"on_each_member's_sign": {"agree": 4, "disagree": 0}, "on_each_pair's_order": {"agree": 6, "disagree": 0}, "mean_difference": -0.468, "mean_absolute_difference_as_percent_of_the_mean_size": 9.5, "mean_absolute_difference_in_changes_between_members_as_percent_of_their_mean_size": 7.5}, "LDA against r²SCAN+rVV10": {"on_each_member's_sign": {"agree": 4, "disagree": 0}, "on_each_pair's_order": {"agree": 6, "disagree": 0}, "mean_difference": -0.14, "mean_absolute_difference_as_percent_of_the_mean_size": 2.8, "mean_absolute_difference_in_changes_between_members_as_percent_of_their_mean_size": 1.3}, "RPBE against r²SCAN+rVV10": {"on_each_member's_sign": {"agree": 4, "disagree": 0}, "on_each_pair's_order": {"agree": 6, "disagree": 0}, "mean_difference": -0.682, "mean_absolute_difference_as_percent_of_the_mean_size": 13.9, "mean_absolute_difference_in_changes_between_members_as_percent_of_their_mean_size": 23.6}}}]}